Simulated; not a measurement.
{"formula": "WMo9", "space_group": "P4/mmm", "property": "orbital make-up of the electronic states", "method": {"name": "r²SCAN, with Löwdin's projections of the states", "program": "our DFT code", "known_error": "In our tests on 61 crystals, our DFT code and VASP agreed within 0.05 eV on a centre and 1 point on a share nine times in ten, but another choice of orbitals often changes a share by 10 to 60% of itself, and typically moves a centre by 0.1 eV, or by 0.3 for an early metal's d and 0.7 for a metal's p."}, "notes": ["Our DFT code projects the states on free atoms' orbitals, made orthogonal by Löwdin's method, and our own script averages over energy, so counts and shares are approximate.", "A shell's centre is the mean energy of the middle 80% of its filled states, over all its element's atoms, and its marks are the means around their 10% and 90% points. Its count includes its share of the bonds, so a formally empty shell has one too.", "Energies are from the Fermi level, and states are counted down to −17 eV. A shell may have gaps between its marks, so its centre is a mean and needn't be a level. Weight in a distant band can pull a mark far out, and the centre too.", "Densities of states are of both spins, and are converged to about 5%, except beside narrow peaks and in dips. Those at the Fermi level are averaged over about 0.1 eV, so beside a steep edge they take in its tail.", "The rest of the states lies in shells that aren't named, such as most elements' outer s, or in no orbital, as between the atoms. Most metals' empty p shells aren't projected on, so their neighbours' counts and shares take in part of that weight.", "These states are calculated without spin–orbit coupling, which would split W 5d."], "values": {"filled_shells": {"W 5d": {"electrons_per_atom": 4.8, "centre_eV": -3.11, "lower_mark_eV": -5.0, "upper_mark_eV": -1.2}, "Mo 4d": {"electrons_per_atom": 5.1, "centre_eV": -2.98, "lower_mark_eV": -4.8, "upper_mark_eV": -1.1}}, "states_at_the_fermi_level_per_eV_per_atom": 0.54, "mean_states_per_eV_per_atom_in_ranges_from_the_fermi_level": {"−1.5 to 0 eV": 0.57, "−0.3 to 0 eV": 0.52, "0 to 0.3 eV": 0.53, "0 to 1.5 eV": 0.91}, "shares_at_the_fermi_level_percent": {"Mo 4d": 80, "W 5d": 7, "the rest": 13}, "states_at_the_fermi_level_per_eV_per_atom_of_its_element": {"W 5d": 0.37, "Mo 4d": 0.48}}, "structure": {"cell": {"a": 3.153, "c": 15.756}, "sites": [["W", "1a", 0, 0, 0], ["Mo", "1d", 0.5, 0.5, 0.5], ["Mo", "2g", 0, 0, 0.2004], ["Mo", "2g", 0, 0, 0.4], ["Mo", "2h", 0.5, 0.5, 0.1003], ["Mo", "2h", 0.5, 0.5, 0.3001]], "relaxed_in": "r²SCAN", "starting_structure": "a guess, made by putting other elements into another crystal's structure, and relaxing or resizing it with learned potentials"}, "ground_state": {"method": "r²SCAN", "program": "our DFT code", "energy_above_hull_meV_per_atom": 1, "magnetic_order": "none"}, "notes_on_the_results": {"notes": ["Within 1.5 eV of the Fermi level the density of states, per eV and atom and averaged over about 0.1 eV, is highest (1.25) at +1.45 eV. Within 1.5 eV of the Fermi level it is lowest (0.40) at −0.60 eV."]}, "run_times": {"this_property": ["Our DFT code, r²SCAN single point with density of states (10 atoms, 363 k-points, 2,205-point k-mesh for the density of states): 16 s on 16 vCPUs (AMD EPYC)."]}}